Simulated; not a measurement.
{"formula": "NaGaBr3", "space_group": "P2_1/m", "property": "effective masses", "method": {"name": "r²SCAN+rVV10 without spin–orbit coupling or phonons, as the bare bands' conductivity masses, averaged over each edge's carriers at 300 K", "program": "The DFT code and BoltzTraP2 26.3.1", "known_error": "We have no test on bands as narrow as its holes', whose masses depend strongly on the functional, and whose real carriers often hop as small polarons, while in our tests the electrons' masses of 12 semiconductors were 8% off HSE06's."}, "notes": ["A carrier's mass is the harmonic mean over directions.", "The distance to the next band is the least at one k-point, among the states within 0.1 eV of the edge.", "Coordinates of k are in the reciprocal axes of the conventional cell.", "The remaining notes are on the crystal's structure and ground state.", "The gap of a halide in r²SCAN+rVV10 is typically 25 to 35% too narrow, by our tests."], "structure": {"cell": {"a": 6.67, "b": 10.898, "c": 8.281, "beta": 90.97}, "sites": [["Na", "2a", 0, 0, 0], ["Na", "2d", 0.5, 0, 0.5], ["Ga", "2e", 0.0321, 0.25, 0.5355], ["Ga", "2e", 0.148, 0.25, 0.2604], ["Br", "2e", 0.6778, 0.25, 0.5756], ["Br", "2e", 0.8716, 0.25, 0.0699], ["Br", "4f", 0.1582, 0.0758, 0.6849], ["Br", "4f", 0.3516, 0.0797, 0.1814]], "relaxed_in": "r²SCAN+rVV10", "starting_structure": "a guess, made by putting other elements into another crystal's structure, and relaxing or resizing it with learned potentials"}, "values": {"electron_mass_mₑ": 1.1, "electron_masses_by_direction_mₑ": {"along b": 0.84, "at 15° from [10−1]": 1.1, "at 23° from the normal to the bc plane": 1.7}, "electron_density_of_states_mass_mₑ": 1.1, "effective_density_of_conduction_states_at_300_K_per_cm3": 2.8e+19, "conduction_bottom_at": "zone-boundary point k = (0, 0, 0.5)", "distance_to_the_next_conduction_band_eV": 0.48, "hole_mass_mₑ": 3.5, "hole_masses_by_direction_mₑ": {"at 10° from c": 1.5, "along b": 8.7, "at 10° from the normal to the bc plane": 14}, "hole_density_of_states_mass_mₑ": 6.4, "effective_density_of_valence_states_at_300_K_per_cm3": 4e+20, "valence_top_at": "zone-boundary point k = (0, 0, 0.5)", "distance_to_the_next_valence_band_eV": 0.0}, "ground_state": {"method": "r²SCAN+rVV10", "program": "dft", "energy_above_hull_meV_per_atom": 0, "magnetic_order": "none"}, "run_times": {"this_property": ["r²SCAN+rVV10 single point with band energies, 6 runs (20 atoms, 24 k-points): from 12 s (bands at 5 k-points) to 54 s (bands at 320 k-points) on 16 vCPUs, summing to 2.9 min.", "r²SCAN+rVV10 single point with band energies (20 atoms, 24 k-points, bands at 1 k-point): 26 s on 4 vCPUs (Intel Xeon).", "BoltzTraP2, band interpolation and Boltzmann transport (20 atoms, 4 bands, 485 irreducible k-points): 8 s on 4 vCPUs (AMD EPYC).", "Together these used 49 vCPU-minutes."]}}